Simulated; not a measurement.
{"material": "Cmcm CaTi₂O₄(001) on C2/m Y₂Si₂O₇(010)", "family": "metals on semiconductors and insulators", "design": {"substrate": "Y2Si2O7", "film": "CaTi2O4", "fit": 1}, "method": "One abrupt interface between two stoichiometric slabs in vacuum, at 0 K, with the film strained to the substrate. Indices are on the axes of each space group's standard setting. Each crystal was relaxed beforehand in r²SCAN+rVV10 in VASP. The learned potential PET-MAD ranked its faces and endings, and with D3 chose the arrangement, and but for magnetic metals and some other magnets set the film's thinning and inner displacements and each slab's far face, which DFT holds as they are. r²SCAN+rVV10 in our DFT code (PAW, 480 eV, dipole correction) relaxed up to 6 Å on each side of the interface, and the same atoms of each slab alone, for up to three pairs of endings. The values are those of the pair with the highest work of separation less the cost of its two cuts, which is the potential's less what the bare slabs gain in DFT. Band edges are those of the unstrained bulk crystals in HSE06, plus any spin–orbit shift from r²SCAN in VASP, lined up by the atoms' potentials in each slab's middle, and followed to the interface along any field there.", "check_against_measurements": {"summary": "The barriers were compared with published measurements on 249 pairs, whatever face was measured and with a pair's two barriers related by its measured gap, and were 0.45 eV off for electrons and 0.53 for holes (root mean square), with the largest misses on wide gaps. Their differences between two substrates under one metal beat predicting none, though for electrons only narrowly without the gaps of over 5 eV, but those between two metals on one substrate didn't: they were 0.44 eV off against 0.38, though 70% of those measured at 0.2 eV or more had the right sign. The works were compared with those of 62 pairs, mostly from liquid drops on ceramics or glass and then raised by 28% (the median by which the solid metals' calculated surface energies exceed their liquids' measured surface tensions), and were 0.76 J/m² too high on average, most of all on nitrides, SiC and diamond, and their differences were worse than predicting none (1.04 against 0.54 J/m²). The dipole is unchecked. Where two metals' barriers were calculated to differ by 0.65 eV or more, the measured difference was typically a third of that, so a ranking of metals is the calculation's, and may not hold in real contacts. The 25 electron barriers that were calculated at 0.6 eV or less, with 1.5 eV or more for holes, were 0.5 eV too low on average. About a fifth of the library was added after this comparison: most of its magnets, ordered alloys and semimetals, every crystal of over 24 atoms, and those with Pr, Nd or a noble gas. Eleven electron barriers with those metals, seven of them Cr's, were then 0.77 eV off, or 0.43 without Cr on BN, which was 2.2 eV too low. Three more were stopped unfinished.", "properties": {"electron barrier": {"bar": "missed, with an error in a change of substrate of 0.63 eV, against a bar of 0.40 and 1.31 for predicting no change", "least_change_taken_as_resolved": "0.65 eV"}, "hole barrier": {"bar": "missed, with an error in a change of substrate of 0.80 eV, against a bar of 0.40 and 1.71 for predicting no change", "least_change_taken_as_resolved": "0.8 eV"}}, "failed": {"a barrier's change between two metals on one substrate": "an error of 0.44 eV, against a bar of 0.40 and 0.38 for predicting no change", "work of separation": "an error in a change of 1.04 J/m², against a bar of 0.45 and 0.54 for predicting no change"}}, "known_limit": "Against measurements of liquid metals on crystals with a gap, this method's works of separation did worse than predicting no change. They are those of ideal, clean faces, and can be many times the measured ones, above all on diamond, SiC and nitrides.", "warnings": ["Nothing tests how far the two crystals would react in time, or whether this interface could be grown. Other faces, endings or oxygen contents can give very different values."], "caution": "Some of these results are doubtful; see the notes after them.", "substrate": {"formula": "Y2Si2O7", "space_group": "C2/m", "lattice_lengths_A": [6.876, 8.965, 4.718], "face": "(010)", "cells_in_the_ending": 1, "outer_planes_before_relaxing": "Y, O₂ at 0.4 Å, Si₂O₃ at 1.7 Å", "on_the_relaxed_bare_face": "each element's outermost atom lies at a depth of 0.0 Å for Y, 0.1 Å for O and 1.4 Å for Si", "hse06_gap_eV": 6.62, "r2scan_rvv10_gap_without_spin_orbit_coupling_eV": 5.37, "spin_orbit_coupling_included": true, "bare_ionisation_energy_eV": 6.27, "bare_electron_affinity_eV": -0.34}, "film": {"formula": "CaTi2O4", "space_group": "Cmcm", "lattice_lengths_A": [3.07, 9.7, 10.027], "face": "(001)", "cells_in_the_ending": 1, "outer_planes_before_relaxing": "CaO, O at 1.4 Å, Ti at 1.9 Å, O at 2.5 Å", "on_the_relaxed_bare_face": "each element's outermost atom lies at a depth of 0.0 Å for O, 0.1 Å for Ca and 1.7 Å for Ti", "note": "The lattice lengths are the unstrained crystal's, and the bare levels the strained film's.", "bare_work_function_eV": 2.12}, "fit": "4 cells of CaTi₂O₄(001) on 2 of Y₂Si₂O₇(010), with [310] along [100], in 63.5 Å² and 194 atoms; the film is strained by +4.0% and +2.5% in the plane and −2.0% along its normal", "values": {"electron_barrier_eV": 1.4, "hole_barrier_eV": 5.21, "work_of_separation_J_per_m2": 1.84, "shortest_distance_across_A": 2.13, "interface_dipole_eV": 1.06}, "standard_errors": {}, "definitions": {"electron_barrier_eV": "The substrate's conduction edge less the Fermi level.", "hole_barrier_eV": "The Fermi level less the substrate's valence edge.", "work_of_separation_J_per_m2": "The energy to part the interface into two relaxed slabs, with the film still strained.", "shortest_distance_across_A": "The shortest distance between an atom of the substrate and one of the film.", "interface_dipole_eV": "How far joining raises the film's levels against the substrate's, from where a common vacuum level puts them."}, "search": ["the learned potential PET-MAD, with D3's dispersion, relaxed 32 placings of 2 pairs of endings, and has a work of separation of 2.01 J/m² for this one", "Y₂Si₂O₇ ends, before relaxing and in one cell of its face, in Y, O₂ at 0.4 Å, Si₂O₃ at 1.7 Å", "CaTi₂O₄ ends, before relaxing and in one cell of its face, in CaO, O at 1.4 Å, Ti at 1.9 Å, O at 2.5 Å"], "other_endings": ["in the same DFT with CaTi₂O₄ ending in O, Ti at 0.4 Å, O at 1.1 Å, Ti at 1.7 Å, which ranks 0.80 J/m² behind: electron barrier 1.83 eV, hole barrier 4.79 eV, dipole +1.39 eV and work of separation 1.02 J/m², with a bare work function of 2.88 eV for CaTi₂O₄ and Ti–O nearest across (its joined cell's furthest atom, of O, moved 0.79 Å)"], "bonding": "shortest distance across 2.13 Å (O–Y, the film's atom first); contacts within 1.17 times their covalent radii and 0.7 Å of both atoms' shortest: O–Y 6.3 per nm² at 2.13–2.44 Å, Ca–O 12.6 per nm² at 2.23–2.48 Å, Ca–Si 1.6 per nm² at 2.88 Å", "structure": {"cell_A": [[-1.398, 6.732, 0.0], [-9.435, 0.0, 0.0], [0.0, 0.0, 50.4]], "symbols": "Y O O Si Si O O O O O Y Y O O Si Si O O O O O Y Y O O Si Si O O O O O Y Y O O Si Si O O O O O Y Y O O Si Si O O O O O Y Y O O Si Si O O O O O Y Y O O Si Si O O O O O Y Y O O Si Si O O O O O Y Y O O Si Si O O O O O Y Y O O Si Si O O O O O Y O Ti O Ti O Ca O O Ti O Ti O Ca O O Ti O Ti O Ca O O Ti O Ti O Ca O O Ti O Ti O Ca O O Ti O Ti O Ca O O Ti O Ti O Ca O O Ti O Ti O Ca O O Ti O Ti O Ca O O Ti O Ti O Ca O O Ti O Ti O Ca O O Ti O Ti O Ca O", "substrate_atoms": 110, "positions_from_the_learned_potential_A": [[-5.42, 3.37, 7.22], [-3.86, 1.82, 7.27], [-2.26, 4.91, 7.27], [-3.04, 5.27, 8.64], [-3.08, 1.46, 8.64], [-3.76, 6.73, 8.64], [-4.3, 4.23, 8.8], [-1.82, 2.5, 8.8], [-2.1, 5.16, 9.99], [-4.01, 1.57, 9.99], [-5.42, 3.37, 10.52], [-4.72, 0.0, 11.43], [-4.7, 4.97, 11.88], [-1.42, 1.76, 11.88], [-2.34, 1.9, 13.21], [-3.77, 4.84, 13.21], [-3.06, 3.37, 13.21], [-3.54, 0.81, 13.21], [-2.57, 5.93, 13.21], [-1.42, 1.78, 14.55], [-4.7, 4.96, 14.55], [-4.72, 0.0, 14.95], [-5.42, 3.37, 15.95], [-4.0, 1.59, 16.35], [-2.12, 5.14, 16.35], [-3.04, 5.26, 17.69], [-3.07, 1.47, 17.69], [-2.36, 0.0, 17.69], [-4.24, 4.17, 17.69], [-1.87, 2.56, 17.69], [-2.12, 5.14, 19.03], [-4.0, 1.59, 19.03], [-5.42, 3.37, 19.43], [-4.72, 0.0, 20.43], [-4.7, 4.96, 20.83], [-1.42, 1.78, 20.83], [-2.34, 1.9, 22.17], [-3.77, 4.84, 22.17], [-3.06, 3.37, 22.17], [-3.54, 0.81, 22.17], [-2.57, 5.93, 22.17], [-1.44, 1.8, 23.55], [-4.65, 4.95, 23.54], [-6.12, 6.69, 23.84], [-5.42, 3.33, 24.86], [-4.15, 1.47, 25.37], [-2.05, 5.24, 25.45], [-3.08, 5.22, 26.69], [-3.19, 1.35, 26.64], [-3.88, 6.62, 26.75], [-4.23, 4.1, 26.64], [-1.95, 2.41, 26.61], [-2.33, 5.01, 28.14], [-3.87, 1.6, 28.11], [-5.38, 3.58, 28.44], [-0.7, 3.37, 7.22], [-8.57, 1.82, 7.27], [-6.98, 4.91, 7.27], [-7.76, 5.27, 8.64], [-7.8, 1.46, 8.64], [-8.48, 6.73, 8.64], [-9.02, 4.23, 8.8], [-6.54, 2.5, 8.8], [-6.82, 5.16, 9.99], [-8.73, 1.57, 9.99], [-0.7, 3.37, 10.52], [-9.44, 0.0, 11.43], [-9.42, 4.97, 11.88], [-6.13, 1.76, 11.88], [-7.06, 1.9, 13.21], [-8.49, 4.84, 13.21], [-7.78, 3.37, 13.21], [-8.26, 0.81, 13.21], [-7.29, 5.93, 13.21], [-6.14, 1.78, 14.55], [-9.41, 4.96, 14.55], [-0.0, 0.0, 14.95], [-0.7, 3.37, 15.95], [-8.72, 1.59, 16.35], [-6.84, 5.14, 16.35], [-7.76, 5.26, 17.69], [-7.79, 1.47, 17.69], [-7.08, 0.0, 17.69], [-8.96, 4.17, 17.69], [-6.59, 2.56, 17.69], [-6.84, 5.14, 19.03], [-8.72, 1.59, 19.03], [-0.7, 3.37, 19.43], [-0.0, 0.0, 20.43], [-9.41, 4.96, 20.83], [-6.14, 1.78, 20.83], [-7.06, 1.9, 22.17], [-8.49, 4.84, 22.17], [-7.78, 3.37, 22.17], [-8.26, 0.81, 22.17], [-7.29, 5.93, 22.17], [-6.14, 1.76, 23.51], [-9.42, 4.95, 23.53], [-9.42, 0.04, 23.88], [-10.12, 3.41, 25.0], [-8.64, 1.73, 25.27], [-6.85, 5.04, 25.19], [-7.69, 5.3, 26.54], [-7.72, 1.56, 26.59], [-7.01, 0.07, 26.42], [-8.99, 4.35, 26.75], [-6.52, 2.64, 26.74], [-6.79, 5.33, 27.87], [-8.55, 1.5, 27.96], [-1.91, 2.73, 28.78], [-3.06, 6.71, 43.18], [-2.3, 4.91, 42.62], [-1.66, 2.96, 42.13], [-0.98, 1.04, 41.64], [-1.8, 5.72, 41.06], [-3.81, 5.53, 39.71], [-0.67, 1.53, 39.75], [-1.82, 5.69, 38.35], [-1.01, 0.99, 37.91], [-1.71, 2.87, 37.3], [-2.4, 4.76, 36.69], [-1.59, 0.06, 36.25], [-9.06, 0.19, 34.84], [-2.74, 4.22, 34.84], [-1.63, 0.06, 33.48], [-2.37, 4.72, 33.01], [-1.78, 2.83, 32.51], [-1.05, 1.03, 31.91], [-1.74, 5.68, 31.41], [-3.5, 5.72, 30.08], [-0.88, 1.35, 30.05], [-4.37, 1.66, 43.18], [-5.01, 6.6, 42.62], [-4.37, 4.65, 42.13], [-3.69, 2.73, 41.64], [-3.11, 0.67, 41.06], [-5.12, 0.48, 39.71], [-3.38, 3.22, 39.75], [-3.13, 0.64, 38.35], [-3.72, 2.67, 37.91], [-4.41, 4.56, 37.3], [-5.1, 6.44, 36.69], [-4.3, 1.74, 36.25], [-2.33, 1.88, 34.84], [-5.45, 5.9, 34.84], [-4.38, 1.74, 33.42], [-5.15, 6.44, 33.01], [-4.41, 4.53, 32.52], [-3.79, 2.66, 31.78], [-3.2, 0.65, 31.32], [-5.12, 0.2, 29.69], [-3.51, 3.4, 30.03], [-7.08, 3.34, 43.18], [-6.32, 1.55, 42.62], [-7.07, 6.33, 42.13], [-6.4, 4.41, 41.64], [-5.81, 2.36, 41.06], [-7.82, 2.17, 39.71], [-6.09, 4.9, 39.75], [-5.84, 2.32, 38.35], [-6.43, 4.36, 37.91], [-7.12, 6.24, 37.3], [-6.41, 1.39, 36.69], [-7.01, 3.43, 36.25], [-5.04, 3.56, 34.84], [-6.76, 0.85, 34.84], [-6.98, 3.36, 33.43], [-6.41, 1.37, 32.99], [-7.13, 6.17, 32.46], [-6.39, 4.32, 31.8], [-5.87, 2.28, 31.15], [-8.1, 2.02, 30.15], [-5.72, 4.92, 30.15], [-9.78, 5.03, 43.18], [-9.03, 3.23, 42.62], [-8.38, 1.28, 42.13], [-9.11, 6.09, 41.64], [-8.52, 4.04, 41.06], [-1.1, 3.85, 39.71], [-8.8, 6.58, 39.75], [-8.55, 4.01, 38.35], [-9.14, 6.04, 37.91], [-8.43, 1.19, 37.3], [-9.12, 3.07, 36.69], [-9.72, 5.11, 36.25], [-7.75, 5.24, 34.84], [-9.47, 2.53, 34.84], [-9.71, 5.08, 33.48], [-9.15, 3.09, 33.01], [-8.47, 1.17, 32.42], [-9.12, 5.92, 31.78], [-8.49, 3.99, 31.32], [-9.77, 5.99, 28.3], [-8.72, 6.62, 30.1]], "relaxed_positions_A": [[-5.42, 3.37, 7.22], [-3.86, 1.82, 7.27], [-2.26, 4.91, 7.27], [-3.04, 5.27, 8.64], [-3.08, 1.46, 8.64], [-3.76, 6.73, 8.64], [-4.3, 4.23, 8.8], [-1.82, 2.5, 8.8], [-2.1, 5.16, 9.99], [-4.01, 1.57, 9.99], [-5.42, 3.37, 10.52], [-4.72, 0.0, 11.43], [-4.7, 4.97, 11.88], [-1.42, 1.76, 11.88], [-2.34, 1.9, 13.21], [-3.77, 4.84, 13.21], [-3.06, 3.37, 13.21], [-3.54, 0.81, 13.21], [-2.57, 5.93, 13.21], [-1.42, 1.78, 14.55], [-4.7, 4.96, 14.55], [-4.72, 0.0, 14.95], [-5.42, 3.37, 15.95], [-4.0, 1.59, 16.35], [-2.12, 5.14, 16.35], [-3.04, 5.26, 17.69], [-3.07, 1.47, 17.69], [-2.36, 0.0, 17.69], [-4.24, 4.17, 17.69], [-1.87, 2.56, 17.69], [-2.12, 5.14, 19.03], [-4.0, 1.59, 19.03], [-5.42, 3.37, 19.43], [-4.72, 0.0, 20.43], [-4.7, 4.96, 20.83], [-1.42, 1.78, 20.83], [-2.34, 1.9, 22.17], [-3.77, 4.84, 22.17], [-3.06, 3.37, 22.17], [-3.54, 0.81, 22.17], [-2.57, 5.93, 22.17], [-1.42, 1.8, 23.53], [-4.68, 4.95, 23.52], [-6.12, 6.7, 23.89], [-5.47, 3.34, 24.88], [-4.17, 1.55, 25.33], [-2.04, 5.18, 25.4], [-3.12, 5.23, 26.61], [-3.17, 1.36, 26.57], [-3.93, 6.62, 26.42], [-4.24, 4.07, 26.6], [-1.92, 2.4, 26.56], [-2.42, 5.1, 28.08], [-3.8, 1.55, 28.07], [-5.35, 3.57, 28.47], [-0.7, 3.37, 7.22], [-8.57, 1.82, 7.27], [-6.98, 4.91, 7.27], [-7.76, 5.27, 8.64], [-7.8, 1.46, 8.64], [-8.48, 6.73, 8.64], [-9.02, 4.23, 8.8], [-6.54, 2.5, 8.8], [-6.82, 5.16, 9.99], [-8.73, 1.57, 9.99], [-0.7, 3.37, 10.52], [-9.44, 0.0, 11.43], [-9.42, 4.97, 11.88], [-6.13, 1.76, 11.88], [-7.06, 1.9, 13.21], [-8.49, 4.84, 13.21], [-7.78, 3.37, 13.21], [-8.26, 0.81, 13.21], [-7.29, 5.93, 13.21], [-6.14, 1.78, 14.55], [-9.41, 4.96, 14.55], [0.0, 0.0, 14.95], [-0.7, 3.37, 15.95], [-8.72, 1.59, 16.35], [-6.84, 5.14, 16.35], [-7.76, 5.26, 17.69], [-7.79, 1.47, 17.69], [-7.08, 0.0, 17.69], [-8.96, 4.17, 17.69], [-6.59, 2.56, 17.69], [-6.84, 5.14, 19.03], [-8.72, 1.59, 19.03], [-0.7, 3.37, 19.43], [0.0, 0.0, 20.43], [-9.41, 4.96, 20.83], [-6.14, 1.78, 20.83], [-7.06, 1.9, 22.17], [-8.49, 4.84, 22.17], [-7.78, 3.37, 22.17], [-8.26, 0.81, 22.17], [-7.29, 5.93, 22.17], [-6.14, 1.75, 23.49], [-9.43, 4.96, 23.5], [-9.43, 0.04, 23.91], [-10.08, 3.41, 25.02], [-8.61, 1.73, 25.25], [-6.93, 5.05, 25.18], [-7.71, 5.29, 26.58], [-7.72, 1.57, 26.61], [-7.05, 0.06, 26.48], [-9.02, 4.34, 26.81], [-6.52, 2.63, 26.76], [-6.73, 5.32, 27.85], [-8.61, 1.55, 27.95], [-1.85, 2.73, 28.75], [-3.04, 6.67, 43.17], [-2.28, 4.87, 42.61], [-1.64, 2.92, 42.12], [-0.96, 1.0, 41.63], [-1.78, 5.68, 41.05], [-3.79, 5.49, 39.69], [-0.66, 1.49, 39.74], [-1.8, 5.65, 38.33], [-1.0, 0.95, 37.89], [-1.69, 2.83, 37.28], [-2.38, 4.72, 36.67], [-1.58, 0.02, 36.23], [-9.04, 0.15, 34.83], [-2.72, 4.18, 34.83], [-1.62, 0.01, 33.44], [-2.36, 4.69, 32.99], [-1.79, 2.8, 32.53], [-0.99, 1.04, 31.91], [-1.69, 5.66, 31.37], [-3.48, 5.71, 30.12], [-0.87, 1.33, 30.03], [-4.35, 1.62, 43.17], [-4.99, 6.56, 42.61], [-4.35, 4.61, 42.12], [-3.67, 2.69, 41.63], [-3.09, 0.63, 41.05], [-5.1, 0.44, 39.69], [-3.37, 3.18, 39.74], [-3.11, 0.6, 38.33], [-3.7, 2.64, 37.89], [-4.4, 4.52, 37.28], [-5.09, 6.4, 36.67], [-4.28, 1.7, 36.23], [-2.31, 1.84, 34.83], [-5.43, 5.86, 34.83], [-4.36, 1.71, 33.4], [-5.13, 6.4, 32.99], [-4.37, 4.52, 32.51], [-3.78, 2.64, 31.76], [-3.22, 0.65, 31.3], [-5.09, 0.21, 29.71], [-3.45, 3.38, 29.99], [-7.06, 3.3, 43.17], [-6.3, 1.51, 42.61], [-7.06, 6.29, 42.12], [-6.38, 4.37, 41.63], [-5.8, 2.32, 41.05], [-7.81, 2.13, 39.69], [-6.07, 4.86, 39.74], [-5.82, 2.28, 38.33], [-6.41, 4.32, 37.89], [-7.11, 6.2, 37.28], [-6.4, 1.35, 36.67], [-6.99, 3.39, 36.23], [-5.02, 3.52, 34.83], [-6.74, 0.81, 34.83], [-6.95, 3.32, 33.39], [-6.41, 1.32, 32.97], [-7.11, 6.14, 32.46], [-6.38, 4.3, 31.79], [-5.82, 2.29, 31.08], [-8.08, 2.02, 30.18], [-5.69, 4.93, 30.14], [-9.77, 4.99, 43.17], [-9.01, 3.19, 42.61], [-8.37, 1.24, 42.12], [-9.09, 6.05, 41.63], [-8.51, 4.0, 41.05], [-1.08, 3.81, 39.69], [-8.78, 6.54, 39.74], [-8.53, 3.97, 38.33], [-9.12, 6.0, 37.89], [-8.42, 1.15, 37.28], [-9.1, 3.03, 36.67], [-9.7, 5.07, 36.23], [-7.73, 5.2, 34.83], [-9.45, 2.5, 34.83], [-9.7, 5.03, 33.45], [-9.15, 3.05, 32.98], [-8.43, 1.14, 32.43], [-9.1, 5.93, 31.77], [-8.44, 3.99, 31.29], [-9.86, 6.06, 28.35], [-8.68, 6.63, 30.07]], "largest_force_eV_per_A": 0.065}, "notes_on_the_results": {"warnings": ["The joined cell has rearranged, moving an atom of Y in Y₂Si₂O₇ by 1.4 Å and an atom of Ca in CaTi₂O₄ by 2.8 Å, and another search could end elsewhere.", "The crystals have begun to react or mix, and the values include that. These atoms have lost at least half of their shortest bonds to their own crystal, and are bonded to the other: 1 Ca of CaTi₂O₄ (from O to O)."]}, "run_times": ["structure search with the learned potential PET-MAD and D3 (194 atoms): 592 s on 16 vCPUs (AMD EPYC).", "r²SCAN+rVV10 potentials and edges of a bulk crystal in our DFT code (11 atoms): 6 s on 16 vCPUs (AMD EPYC).", "HSE06 band edges of a bulk crystal in our DFT code (11 atoms): 8 s on 16 vCPUs (AMD EPYC).", "r²SCAN+rVV10 relaxation of a slab in our DFT code (194 atoms): 1,339 s on 16 vCPUs (AMD EPYC).", "r²SCAN+rVV10 single point of a slab in our DFT code (194 atoms): 231 s on 60 vCPUs (Intel Xeon).", "r²SCAN+rVV10 relaxation of a slab in our DFT code (110 atoms): 73 s on 16 vCPUs (AMD EPYC).", "r²SCAN+rVV10 single point of a slab in our DFT code (110 atoms): 347 s on 16 vCPUs (Intel Xeon).", "r²SCAN+rVV10 relaxation of a slab in our DFT code, 4 runs (84 to 194 atoms): 171 to 4,096 s each on 16 vCPUs (AMD EPYC, Intel Xeon).", "r²SCAN+rVV10 single point of a slab in our DFT code, 2 runs (84 atoms): 283 to 409 s each on 16 vCPUs (Intel Xeon).", "r²SCAN+rVV10 single point of a slab in our DFT code (194 atoms): 789 s on 60 vCPUs (Intel Xeon)."]}